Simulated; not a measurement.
{"what": "Loss of a proton from Cr(VI) with 1 × fluoride, at a net charge of −1", "ligand": {"name": "fluoride", "as_a_neutral_molecule": "HF", "SMILES_without_its_movable_protons,_and_with_its_donors_numbered": "[F-:1]"}, "about": "An equilibrium in water at 25 °C and infinite dilution, of the sort that decides what wet etches, cleans and polishes dissolve and keep in solution. A complex here has one central atom, and is given in its lowest form found, with whatever number of bound waters that has. Ions and ligands are crossed to fill series, so many of these species would really precipitate, polymerise or react further, or form too slowly to be seen, and none of that is considered.", "series": ["Loss of a proton from M(VI) with 1 × fluoride, at a net charge of −1", "Loss of a proton from Cr(VI) with 1 × L, at a net charge of −1", "Loss of a proton from Cr(VI) with n × fluoride, at a net charge of −1", "Loss of a proton from Cr(VI) with 1 × fluoride, at a net charge of q"], "method": "The learned potential OrbMol-v2, with a cheap continuum and corrections from DFT, searched the number of bound waters, the donors, the protons' places, the shape and the conformation. The lowest forms were then relaxed in B3LYP-D4 by PySCF, in C-PCM water with SMD's radii, with def2-SVP on H to F, def2-TZVP on heavier atoms (less the main groups' f functions), and diffuse functions on N, chalcogens and halogens.", "no_result": "No stable form of Cr(VI) with 1 × fluoride, at a net charge of −2, was found. As DFT relaxed it: in 12 attempts, a ligand came off the centre. That doesn't show that there is none.", "run_times": ["a search by a learned potential (OrbMol-v2, with a cheap continuum), with single points and forces by B3LYP-D4 in C-PCM water in PySCF, 2 runs (8 to 10 atoms): 64 to 77 s each on 8 vCPUs (AMD EPYC, Intel Xeon).", "relaxation of the likeliest forms by B3LYP-D4 in C-PCM water, in PySCF, 5 runs (3 to 10 atoms): 17 to 178 s each on 4 vCPUs (AMD EPYC).", "a search by a learned potential (OrbMol-v2, with a cheap continuum and a closed-shell stand-in for the centre), with single points and forces by B3LYP-D4 in C-PCM water in PySCF, 2 runs (8 to 10 atoms): 58 to 79 s each on 8 vCPUs (AMD EPYC).", "a search by a learned potential (OrbMol-v2, with a cheap continuum), with single points by B3LYP-D4 in C-PCM water in PySCF (3 atoms): 18 s on 8 vCPUs (AMD EPYC).", "vibrations by B3LYP-D4 in C-PCM water, in PySCF, 2 runs (3 to 5 atoms): 5 to 71 s each on 4 vCPUs (AMD EPYC, Intel Xeon).", "def2-TZVPD single points in PySCF, in four functionals in SMD water, and in ωB97M-V also in C-PCM and a vacuum, 3 runs (3 to 5 atoms): 11 to 158 s each on 4 vCPUs (AMD EPYC, Intel Xeon).", "a search for forms with more bound waters by a learned potential (OrbMol-v2, with a cheap continuum), with single points by B3LYP-D4 in C-PCM water in PySCF (8 atoms): 20 s on 8 vCPUs (Intel Xeon).", "a search of outer waters by a learned potential (OrbMol-v2, with a cheap continuum) (41 atoms): 352 s on 32 vCPUs (Intel Xeon).", "relaxation with outer waters by B3LYP-D4 in C-PCM water, in PySCF, 2 runs (41 atoms): 840 to 1,231 s each on 16 vCPUs (AMD EPYC).", "a search of outer waters by a learned potential (OrbMol-v2, with a cheap continuum), with a closed-shell stand-in for the centre (41 atoms): 732 s on 32 vCPUs (AMD EPYC).", "vibrations with outer waters by B3LYP-D4 in C-PCM water, in PySCF (41 atoms): 1,398 s on 32 vCPUs (AMD EPYC).", "def2-TZVPD single points in PySCF, in three functionals in SMD water (41 atoms): 1,095 s on 16 vCPUs (Intel Xeon)."]}